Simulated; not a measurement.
{"series": "Cu clusters on chlorinated monoclinic HfO₂(-111), with 2.3 terminal Cl and 6.9 bridging Cl per nm²", "what_changes": "the number of atoms", "about": "These values are gathered from the members' own records, and the series may have further members that aren't given here. A pair of members is compared in the methods that have both. The methods disagree on it if two put it in opposite orders, each by more than any stated margin, and it's otherwise too close to tell if one is within that margin. Signs are counted likewise. A percentage is null where the mean size is within the margin. Agreement between methods doesn't show that they're right.", "quantities": [{"quantity": "energy per atom over the bulk metal, in eV", "methods_and_checks": ["Slab DFT in our DFT code, on the lowest flat and heaped clusters that a search with learned potentials and DFT found. Each semilocal method relaxed those, and any hybrid's or VASP's values are single points. A positive binding is a gain. One that breaks or much stretches a bond of the slab counts as reacted, and is used only where no other was found, or where most clusters react. A cluster is heaped if an atom sits on top of others, or stands over 1.2 Å above one and clearly further from the slab, so an upright one counts. Any other is called flat, and can be tilted, puckered or even three-dimensional. Either may be a saddle. This method missed our own marks against measurements. In r²SCAN+rVV10, dimers' binding on metals had a median error of 47% (0.09 eV; always guessing the measured median gives 34%), too strong in 6 of 14, with the right sign in 10 of 11 changes over 0.1 eV. Lone atoms' binding, nearly all on metals, had a median error of 26% (0.53 eV; always guessing the measured median gives 15%), too strong in 21 of 26, with the right sign in 48 of 62 changes over 0.1 eV. Whether the flat cluster of six is the lower gave the observed wetting in 50 of 59 pairs, and wrongly said 'wets' in 9 and 'does not wet' in 0, while guessing that metals alone are wetted gets 50. No nitride, silica or passivated face was among these. The search can miss a form's lowest cluster, and the slab, its mesh or a sheet's cell can be too small. A search of twice the effort from another seed, on 25 random pairs whose surface mostly stays intact, ended over 0.1 eV lower for 8 of 129 structures and as much higher for 1 (by at most 1.2 eV, or 11% of that one's binding against free atoms). It found 6 forms that the first hadn't, and missed 3. With a denser mesh (and a metal one layer thicker) or a wider sheet, the binding per atom of 12 clusters of four against free atoms moved by at most 0.09 eV (2%). Heaped less flat moved by at most 0.11 eV (10% of its mean size), but for one case whose new search missed the lowest heap, by 2.0 eV."], "members": [{"member": "2 atoms", "note": "The surface reacts, and a lower structure may well have been missed.", "r²SCAN+rVV10": 2.02, "PBEsol": 1.88, "rev-vdW-DF2": 1.78}, {"member": "3 atoms", "note": "The surface reacts, and a lower structure may well have been missed.", "r²SCAN+rVV10": 1.54, "PBEsol": 1.46, "rev-vdW-DF2": 1.38}], "agreement": {"margin": 0.04, "all methods": {"on_each_member's_sign": {"agree": 2, "disagree": 0}, "on_each_pair's_order": {"agree": 1, "disagree": 0}}, "PBEsol against r²SCAN+rVV10": {"on_each_member's_sign": {"agree": 2, "disagree": 0}, "on_each_pair's_order": {"agree": 1, "disagree": 0}, "mean_difference": -0.11, "mean_absolute_difference_as_percent_of_the_mean_size": 6.2, "mean_absolute_difference_in_changes_between_members_as_percent_of_their_mean_size": 12.5}, "rev-vdW-DF2 against r²SCAN+rVV10": {"on_each_member's_sign": {"agree": 2, "disagree": 0}, "on_each_pair's_order": {"agree": 1, "disagree": 0}, "mean_difference": -0.2, "mean_absolute_difference_as_percent_of_the_mean_size": 11.2, "mean_absolute_difference_in_changes_between_members_as_percent_of_their_mean_size": 16.7}}}]}